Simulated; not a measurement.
{"film": "PtSi", "space_group": "Pnma (62)", "method": "Exact exchange with the random phase approximation (RPA) on PBEsol's orbitals, in our DFT code, on rev-vdW-DF2's structures, with a screening cutoff of 400 eV whose convergence wasn't tested. Fermi–Dirac smearing of 0.1 eV is roughly taken out by the mean of the energy and the free energy, which wasn't tested against narrower widths. The RPA's values haven't been checked against measurements. The functionals beside it: Plane-wave PAW DFT in our DFT code, with no Hubbard U or spin–orbit coupling. rev-vdW-DF2 made the structures, and the other functionals are single points on those. Each energy had a search for lower electronic states, and is extrapolated to no smearing. optB88-vdW is close kin to rev-vdW-DF2, so their agreement shows little, and RPBE has no dispersion, which leaves layered and molecular crystals strained or unbound. VASP repeats three of the functionals on the same structures and meshes, at 600 eV, with its GW datasets for the transition metals, as the lower of runs with and without spin.", "static_energy_of_formation_from_the_solid_elements_in_eV_an_atom": {"by_mesh": [{"k_meshes": {"PtSi": "4×6×4", "Pt": "9×9×9", "Si": "7×7×7"}, "RPA": -0.635}, {"k_meshes": {"PtSi": "5×8×5", "Pt": "12×12×12", "Si": "9×9×9"}, "RPA": -0.633}, {"k_meshes": {"PtSi": "6×9×6", "Pt": "15×15×15", "Si": "11×11×11"}, "RPA": -0.634}], "functionals": {"rev-vdW-DF2": -0.635, "r²SCAN+rVV10": -0.684, "optB88-vdW": -0.581, "RPBE": -0.645}, "functionals_in_VASP": {"rev-vdW-DF2": -0.648, "r²SCAN+rVV10": -0.686, "optB88-vdW": -0.586}}, "VASP's_as_a_percentage_of_dft's": {"rev-vdW-DF2": 102.0, "r²SCAN+rVV10": 100.3, "optB88-vdW": 100.9}, "functionals_as_percentages_of_the_RPA_on_its_finest_mesh": {"rev-vdW-DF2": 100, "r²SCAN+rVV10": 108, "optB88-vdW": 92, "RPBE": 102}, "structure_in_rev-vdW-DF2": {"cell": {"a_Å": 5.657, "b_Å": 3.626, "c_Å": 5.967, "alpha": 90.0, "beta": 90.0, "gamma": 90.0}, "fractional_positions": "Si 0.1791 0.2500 0.5838; Si 0.8209 0.7500 0.4162; Si 0.6791 0.2500 0.9162; Si 0.3209 0.7500 0.0838; Pt 0.9940 0.2500 0.1935; Pt 0.0060 0.7500 0.8065; Pt 0.4940 0.2500 0.3065; Pt 0.5060 0.7500 0.6935"}, "run_times": ["the RPA on PBEsol's orbitals, in our DFT code, 6 runs (1 to 8 atoms): 9 to 26 s each on one H200.", "the RPA on PBEsol's orbitals, in our DFT code, 3 runs (2 atoms): 8 to 10 s each on one H100."]}